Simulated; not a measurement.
{"material": "Fd-3m La₂Zr₂O₇(110) on P6₃mc MgTe(11-20)", "family": "junctions of semiconductors and insulators", "design": {"substrate": "MgTe", "film": "La2Zr2O7", "fit": 1}, "method": "One abrupt interface between two stoichiometric slabs in vacuum, at 0 K, with the film strained to the substrate. Indices are on the axes of each space group's standard setting. Each crystal was relaxed beforehand in r²SCAN+rVV10 in VASP. The learned potential PET-MAD ranked its faces and endings, and with D3 chose the arrangement, and but for magnetic metals and some other magnets set the film's thinning and inner displacements and each slab's far face, which DFT holds as they are. r²SCAN+rVV10 in our DFT code (PAW, 480 eV, dipole correction) relaxed up to 6 Å on each side of the interface, and the same atoms of each slab alone, for up to three pairs of endings. The values are those of the pair with the highest work of separation less the cost of its two cuts, which is the potential's less what the bare slabs gain in DFT. Band edges are those of the unstrained bulk crystals in HSE06, plus any spin–orbit shift from r²SCAN in VASP, lined up by the atoms' potentials in each slab's middle, and followed to the interface along any field there.", "check_against_measurements": {"summary": "The valence offsets were compared with published measurements on 103 pairs, whatever face was measured, and the conduction offsets on 40, many of them derived from measured gaps. They were 0.91 and 0.93 eV off (root mean square). Half of the valence offsets were within 0.38 eV, but 19 missed by over 1 eV, and the worst by 3.9 eV. Sorted afterwards, those with a face that is said to be made neutral by a partly filled plane, or with a warning of a field, did no better than predicting no change, and those with a gap of over 6 eV were about 1.2 eV off. The work and the dipole are unchecked. About a fifth of the library was added after this comparison: most of its magnets, ordered alloys and semimetals, every crystal of over 24 atoms, and those with Pr, Nd or a noble gas.", "properties": {"valence offset": {"bar": "missed, with a mean error in a change of 0.92 eV, against a bar of 0.35 and 1.76 for predicting no change", "least_change_taken_as_resolved": "0.95 eV"}, "conduction offset": {"bar": "missed, with a mean error in a change of 0.70 eV, against a bar of 0.35 and 1.42 for predicting no change", "least_change_taken_as_resolved": "0.95 eV"}}}, "known_limit": "Our DFT code often warns that a k-mesh, which is shifted off Γ, lacks the crystal's symmetry. For 107 bulk crystals with that warning, the HSE06 gaps were within 0.1 eV of VASP's. Its effect on the slabs is untested.", "warnings": ["Nothing tests how far the two crystals would react in time, or whether this interface could be grown. Other faces, endings or oxygen contents can give very different values."], "caution": "Some of these results are doubtful; see the notes after them.", "substrate": {"formula": "MgTe", "space_group": "P6_3mc", "lattice_lengths_A": [4.554, 4.554, 7.436], "face": "(11-20)", "cells_in_the_ending": 1, "outer_planes_before_relaxing": "Mg₂Te₂, Mg₂Te₂ at 2.3 Å", "on_the_relaxed_bare_face": "each element's outermost atom lies at a depth of 0.0 Å for Te and 0.7 Å for Mg", "hse06_gap_eV": 3.11, "r2scan_rvv10_gap_without_spin_orbit_coupling_eV": 3.15, "spin_orbit_coupling_included": true, "bare_ionisation_energy_eV": 6.21, "bare_electron_affinity_eV": 3.1}, "film": {"formula": "La2Zr2O7", "space_group": "Fd-3m", "lattice_lengths_A": [10.784, 10.784, 10.784], "face": "(110)", "cells_in_the_ending": 1, "outer_planes_before_relaxing": "O₂, LaZr at 0.3 Å, O₂ at 0.7 Å, La₂Zr₂O₆ at 2.2 Å (the cut goes through a plane of O₄, and leaves it partly filled, with O₂)", "on_the_relaxed_bare_face": "each element's outermost atom lies at a depth of 0.0 Å for O, 0.2 Å for La and 0.3 Å for Zr", "note": "The lattice lengths are the unstrained crystal's, and the bare levels the strained film's.", "hse06_gap_eV": 5.55, "r2scan_rvv10_gap_without_spin_orbit_coupling_eV": 4.49, "spin_orbit_coupling_included": true, "bare_ionisation_energy_eV": 6.64, "bare_electron_affinity_eV": 1.1}, "fit": "2 cells of La₂Zr₂O₇(110) on 3 of MgTe(11-20), with [1-10] along [1-100], in 176.0 Å² and 316 atoms; the film is strained by +3.5% and +3.4% in the plane and −2.1% along its normal", "values": {"valence_offset_eV": -1.86, "conduction_offset_eV": 0.58, "work_of_separation_J_per_m2": 0.63, "shortest_distance_across_A": 1.91, "interface_dipole_eV": -1.42, "alignment": "straddling (type I), with the lower conduction edge in MgTe and the higher valence edge in MgTe"}, "standard_errors": {}, "definitions": {"valence_offset_eV": "The film's valence edge less the substrate's.", "conduction_offset_eV": "The film's conduction edge less the substrate's.", "work_of_separation_J_per_m2": "The energy to part the interface into two relaxed slabs, with the film still strained.", "shortest_distance_across_A": "The shortest distance between an atom of the substrate and one of the film.", "interface_dipole_eV": "How far joining raises the film's levels against the substrate's, from where a common vacuum level puts them."}, "search": ["the learned potential PET-MAD, with D3's dispersion, relaxed 32 placings, and has a work of separation of 0.61 J/m² for this one", "MgTe ends, before relaxing and in one cell of its face, in Mg₂Te₂, Mg₂Te₂ at 2.3 Å", "La₂Zr₂O₇ ends, before relaxing and in one cell of its face, in O₂, LaZr at 0.3 Å, O₂ at 0.7 Å, La₂Zr₂O₆ at 2.2 Å (the cut goes through a plane of O₄, and leaves it partly filled, with O₂)"], "other_endings": [], "bonding": "shortest distance across 1.91 Å (O–Mg, the film's atom first); contacts within 1.17 times their covalent radii and 0.7 Å of both atoms' shortest: O–Mg 2.3 per nm² at 1.91–1.96 Å, Zr–Te 2.3 per nm² at 2.99–3.56 Å, La–Te 1.1 per nm² at 3.78–3.79 Å", "structure": {"cell_A": [[0.0, 7.888, 0.0], [-22.308, 0.0, 0.0], [0.0, 0.0, 50.4]], "symbols": "Mg Mg Te Te Mg Mg Te Te Mg Mg Te Te Mg Mg Te Te Mg Mg Te Te Mg Mg Te Te Mg Mg Te Te Mg Mg Te Te Mg Mg Te Te Mg Mg Te Te Mg Mg Te Te Mg Mg Te Te Mg Mg Te Te Mg Mg Te Te Mg Mg Te Te Mg Mg Te Te Mg Mg Te Te Mg Mg Te Te Mg Mg Te Te Mg Mg Te Te Mg Mg Te Te Mg Mg Te Te Mg Mg Te Te Mg Mg Te Te O O La Zr O O La La Zr Zr O O O O O O O O O O La La Zr Zr O O O O La La Zr Zr O O O O O O O O O O La La Zr Zr O O O O La La Zr Zr O O O O O O O O O O La La Zr Zr O O O O La La Zr Zr O O O O O O O O O O La La Zr Zr O O O O La La Zr Zr O O O O O O O O La Zr O O O O La Zr O O La La Zr Zr O O O O O O O O O O La La Zr Zr O O O O La La Zr Zr O O O O O O O O O O La La Zr Zr O O O O La La Zr Zr O O O O O O O O O O La La Zr Zr O O O O La La Zr Zr O O O O O O O O O O La La Zr Zr O O O O La La Zr Zr O O O O O O O O La Zr O O", "substrate_atoms": 96, "positions_from_the_learned_potential_A": [[-15.19, 0.87, 7.57], [-11.47, 7.03, 7.57], [-10.3, 1.47, 6.85], [-14.01, 6.43, 6.85], [-14.82, 5.28, 9.23], [-11.1, 2.61, 9.23], [-10.2, 5.27, 9.3], [-13.92, 2.62, 9.3], [-14.85, 1.31, 11.58], [-11.13, 6.57, 11.58], [-10.21, 1.31, 11.58], [-13.93, 6.57, 11.58], [-14.85, 5.26, 13.86], [-11.13, 2.63, 13.86], [-10.21, 5.26, 13.86], [-13.93, 2.63, 13.86], [-14.85, 1.31, 16.13], [-11.13, 6.57, 16.13], [-10.21, 1.31, 16.13], [-13.93, 6.57, 16.13], [-14.81, 5.24, 18.45], [-11.15, 2.68, 18.35], [-10.19, 5.31, 18.47], [-13.94, 2.58, 18.49], [-14.79, 1.27, 20.84], [-11.2, 6.65, 20.72], [-10.1, 1.35, 20.58], [-13.95, 6.48, 20.83], [-14.66, 4.86, 23.09], [-11.24, 3.02, 22.38], [-10.57, 5.51, 23.16], [-13.66, 2.23, 23.23], [-7.76, 0.87, 7.57], [-4.04, 7.03, 7.57], [-2.86, 1.47, 6.85], [-6.58, 6.43, 6.85], [-7.38, 5.28, 9.23], [-3.67, 2.61, 9.23], [-2.76, 5.27, 9.3], [-6.49, 2.62, 9.3], [-7.42, 1.31, 11.58], [-3.7, 6.57, 11.58], [-2.77, 1.31, 11.58], [-6.49, 6.57, 11.58], [-7.42, 5.26, 13.86], [-3.7, 2.63, 13.86], [-2.77, 5.26, 13.86], [-6.49, 2.63, 13.86], [-7.42, 1.31, 16.13], [-3.7, 6.57, 16.13], [-2.77, 1.31, 16.13], [-6.49, 6.57, 16.13], [-7.39, 5.41, 18.48], [-3.65, 2.65, 18.45], [-2.78, 5.31, 18.5], [-6.42, 2.82, 18.16], [-7.35, 1.57, 20.4], [-3.64, 6.61, 20.84], [-2.81, 1.41, 20.83], [-6.48, 6.91, 20.73], [-7.89, 5.37, 22.63], [-3.5, 3.04, 23.1], [-2.51, 5.66, 23.23], [-6.07, 3.38, 21.96], [-0.32, 0.87, 7.57], [-18.91, 7.03, 7.57], [-17.73, 1.47, 6.85], [-21.45, 6.43, 6.85], [-22.25, 5.28, 9.23], [-18.54, 2.61, 9.23], [-17.64, 5.27, 9.3], [-21.36, 2.62, 9.3], [-22.29, 1.31, 11.58], [-18.57, 6.57, 11.58], [-17.64, 1.31, 11.58], [-21.36, 6.57, 11.58], [-22.29, 5.26, 13.86], [-18.57, 2.63, 13.86], [-17.64, 5.26, 13.86], [-21.36, 2.63, 13.86], [-22.29, 1.31, 16.13], [-18.57, 6.57, 16.13], [-17.64, 1.31, 16.13], [-21.36, 6.57, 16.13], [-22.3, 5.2, 18.35], [-18.54, 2.48, 18.48], [-17.57, 5.07, 18.16], [-21.34, 2.58, 18.47], [-0.06, 1.24, 20.72], [-18.51, 6.32, 20.4], [-17.62, 0.98, 20.73], [-21.26, 6.54, 20.58], [-0.09, 4.88, 22.39], [-19.04, 2.52, 22.63], [-17.23, 4.51, 21.96], [-21.72, 2.38, 23.16], [-7.22, 2.16, 43.52], [-7.4, 5.52, 43.55], [-5.8, 0.31, 43.3], [-6.18, 3.99, 43.22], [-15.78, 5.4, 42.97], [-15.75, 2.36, 42.99], [-8.73, 5.92, 41.59], [-8.79, 1.95, 41.5], [-14.58, 5.84, 41.41], [-14.53, 2.08, 41.37], [-7.18, 0.03, 41.53], [-9.96, 3.95, 41.39], [-13.7, 3.96, 41.37], [-15.17, 0.02, 41.62], [-6.9, 3.94, 41.41], [-10.3, 0.0, 41.53], [-15.81, 5.61, 39.88], [-12.92, 6.32, 40.18], [-12.92, 1.58, 40.16], [-15.8, 2.31, 39.88], [-11.6, 4.0, 39.85], [-6.11, 7.87, 39.54], [-6.09, 3.95, 39.53], [-11.46, 7.88, 39.81], [-7.35, 2.32, 39.29], [-10.14, 1.58, 39.3], [-10.18, 6.3, 39.28], [-7.35, 5.58, 39.29], [-14.35, 1.98, 37.77], [-14.35, 5.92, 37.77], [-8.77, 1.98, 37.77], [-8.77, 5.92, 37.77], [-12.99, 3.95, 37.77], [-15.71, 0.01, 37.77], [-7.89, 0.01, 37.77], [-9.66, 3.95, 37.78], [-12.47, 7.88, 37.77], [-5.08, 3.96, 37.77], [-10.17, 1.61, 36.23], [-7.38, 2.34, 36.23], [-7.37, 5.57, 36.23], [-10.18, 6.28, 36.23], [-5.99, 0.01, 35.91], [-11.56, 3.95, 35.9], [-11.56, 0.01, 35.91], [-5.99, 3.95, 35.91], [-12.95, 6.28, 35.58], [-15.75, 5.56, 35.59], [-15.75, 2.34, 35.58], [-12.95, 1.62, 35.59], [-8.78, 5.92, 34.04], [-8.77, 1.98, 34.04], [-14.35, 5.92, 34.04], [-14.35, 1.98, 34.04], [-7.41, 0.0, 34.04], [-10.14, 3.95, 34.04], [-13.47, 3.95, 34.04], [-15.23, 0.0, 34.04], [-6.89, 3.93, 34.04], [-10.66, 0.01, 34.04], [-15.75, 5.56, 32.5], [-12.95, 6.29, 32.5], [-12.95, 1.62, 32.5], [-15.75, 2.34, 32.5], [-11.56, 3.95, 32.17], [-5.99, 0.01, 32.17], [-5.99, 3.95, 32.17], [-11.56, 0.01, 32.17], [-7.38, 2.34, 31.85], [-10.17, 1.61, 31.85], [-10.18, 6.28, 31.85], [-7.37, 5.56, 31.85], [-14.35, 1.98, 30.31], [-14.35, 5.92, 30.31], [-8.77, 1.98, 30.31], [-8.77, 5.92, 30.31], [-12.99, 3.95, 30.31], [-15.71, 0.01, 30.31], [-7.89, 0.01, 30.31], [-9.66, 3.95, 30.31], [-12.47, 7.88, 30.31], [-5.08, 3.96, 30.31], [-10.17, 1.59, 28.81], [-7.33, 2.3, 28.8], [-7.33, 5.57, 28.83], [-10.16, 6.28, 28.78], [-6.11, 7.81, 28.53], [-11.58, 3.85, 28.25], [-11.46, 7.88, 28.29], [-6.08, 3.97, 28.51], [-12.93, 6.35, 27.86], [-15.81, 5.55, 28.08], [-15.76, 2.27, 28.23], [-12.91, 1.57, 27.95], [-8.87, 5.88, 26.52], [-8.7, 1.89, 26.65], [-14.48, 5.83, 26.66], [-14.52, 2.04, 26.68], [-7.23, 7.65, 26.58], [-10.0, 3.84, 26.68], [-13.68, 3.93, 26.74], [-15.22, 7.88, 26.41], [-7.02, 3.97, 26.67], [-10.3, 7.88, 26.58], [-15.39, 5.41, 24.82], [-15.96, 2.58, 25.39], [-5.86, 7.79, 24.76], [-6.13, 3.84, 24.89], [-7.03, 1.93, 24.93], [-7.27, 5.58, 24.43], [-18.37, 2.16, 43.52], [-18.56, 5.52, 43.55], [-16.96, 0.31, 43.3], [-17.33, 3.99, 43.22], [-4.62, 5.4, 42.97], [-4.59, 2.36, 42.99], [-19.88, 5.92, 41.59], [-19.94, 1.95, 41.5], [-3.43, 5.84, 41.41], [-3.38, 2.08, 41.37], [-18.33, 0.03, 41.53], [-21.11, 3.95, 41.39], [-2.55, 3.96, 41.37], [-4.01, 0.02, 41.62], [-18.05, 3.94, 41.41], [-21.46, 0.0, 41.53], [-4.66, 5.61, 39.88], [-1.77, 6.32, 40.18], [-1.76, 1.58, 40.16], [-4.64, 2.31, 39.88], [-0.45, 4.0, 39.85], [-17.26, 7.87, 39.54], [-17.25, 3.95, 39.53], [-0.3, 7.88, 39.81], [-18.5, 2.32, 39.29], [-21.3, 1.58, 39.3], [-21.33, 6.3, 39.28], [-18.51, 5.58, 39.29], [-3.2, 1.98, 37.77], [-3.2, 5.92, 37.77], [-19.93, 1.98, 37.77], [-19.93, 5.92, 37.77], [-1.83, 3.95, 37.77], [-4.56, 0.01, 37.77], [-19.04, 0.01, 37.77], [-20.81, 3.95, 37.78], [-1.32, 7.88, 37.77], [-16.24, 3.96, 37.77], [-21.32, 1.61, 36.23], [-18.53, 2.34, 36.23], [-18.52, 5.57, 36.23], [-21.33, 6.28, 36.23], [-17.14, 0.01, 35.91], [-0.41, 3.95, 35.9], [-0.41, 0.01, 35.91], [-17.14, 3.95, 35.91], [-1.8, 6.28, 35.58], [-4.59, 5.56, 35.59], [-4.6, 2.34, 35.58], [-1.79, 1.62, 35.59], [-19.93, 5.92, 34.04], [-19.93, 1.98, 34.04], [-3.2, 5.92, 34.04], [-3.2, 1.98, 34.04], [-18.57, 0.0, 34.04], [-21.29, 3.95, 34.04], [-2.31, 3.95, 34.04], [-4.08, 0.0, 34.04], [-18.05, 3.93, 34.04], [-21.81, 0.01, 34.04], [-4.59, 5.56, 32.5], [-1.8, 6.29, 32.5], [-1.79, 1.62, 32.5], [-4.6, 2.34, 32.5], [-0.41, 3.95, 32.17], [-17.14, 0.01, 32.17], [-17.14, 3.95, 32.17], [-0.41, 0.01, 32.17], [-18.53, 2.34, 31.85], [-21.32, 1.61, 31.85], [-21.33, 6.28, 31.85], [-18.52, 5.56, 31.85], [-3.2, 1.98, 30.31], [-3.2, 5.92, 30.31], [-19.93, 1.98, 30.31], [-19.93, 5.92, 30.31], [-1.83, 3.95, 30.31], [-4.56, 0.01, 30.31], [-19.04, 0.01, 30.31], [-20.81, 3.95, 30.31], [-1.32, 7.88, 30.31], [-16.24, 3.96, 30.31], [-21.32, 1.62, 28.78], [-18.49, 2.33, 28.83], [-18.48, 5.6, 28.79], [-21.32, 6.31, 28.81], [-17.26, 0.1, 28.53], [-0.43, 4.05, 28.25], [-0.3, 0.02, 28.29], [-17.24, 3.94, 28.51], [-1.75, 6.33, 27.94], [-4.61, 5.64, 28.23], [-4.65, 2.35, 28.08], [-1.78, 1.54, 27.87], [-19.87, 6.02, 26.65], [-20.01, 2.03, 26.51], [-3.37, 5.85, 26.68], [-3.33, 2.06, 26.67], [-18.38, 0.25, 26.58], [-21.15, 4.05, 26.68], [-2.53, 3.96, 26.74], [-4.07, 0.02, 26.41], [-18.17, 3.92, 26.67], [-21.45, 0.01, 26.59], [-4.8, 5.32, 25.38], [-4.24, 2.49, 24.83], [-17.0, 0.09, 24.76], [-17.29, 4.05, 24.89], [-18.43, 2.33, 24.44], [-18.18, 5.96, 24.93]], "relaxed_positions_A": [[-15.19, 0.87, 7.57], [-11.47, 7.03, 7.57], [-10.3, 1.47, 6.85], [-14.01, 6.43, 6.85], [-14.82, 5.28, 9.23], [-11.1, 2.61, 9.23], [-10.2, 5.27, 9.3], [-13.92, 2.62, 9.3], [-14.85, 1.31, 11.58], [-11.13, 6.57, 11.58], [-10.21, 1.31, 11.58], [-13.93, 6.57, 11.58], [-14.85, 5.26, 13.86], [-11.13, 2.63, 13.86], [-10.21, 5.26, 13.86], [-13.93, 2.63, 13.86], [-14.85, 1.31, 16.13], [-11.13, 6.57, 16.13], [-10.21, 1.31, 16.13], [-13.93, 6.57, 16.13], [-14.81, 5.24, 18.46], [-11.14, 2.68, 18.36], [-10.19, 5.32, 18.48], [-13.93, 2.57, 18.49], [-14.79, 1.28, 20.85], [-11.2, 6.66, 20.74], [-10.1, 1.36, 20.59], [-13.96, 6.48, 20.83], [-14.67, 4.85, 23.12], [-11.26, 3.04, 22.39], [-10.59, 5.53, 23.19], [-13.66, 2.21, 23.24], [-7.76, 0.87, 7.57], [-4.04, 7.03, 7.57], [-2.86, 1.47, 6.85], [-6.58, 6.43, 6.85], [-7.38, 5.28, 9.23], [-3.67, 2.61, 9.23], [-2.76, 5.27, 9.3], [-6.49, 2.62, 9.3], [-7.42, 1.31, 11.58], [-3.7, 6.57, 11.58], [-2.77, 1.31, 11.58], [-6.49, 6.57, 11.58], [-7.42, 5.26, 13.86], [-3.7, 2.63, 13.86], [-2.77, 5.26, 13.86], [-6.49, 2.63, 13.86], [-7.42, 1.31, 16.13], [-3.7, 6.57, 16.13], [-2.77, 1.31, 16.13], [-6.49, 6.57, 16.13], [-7.38, 5.42, 18.51], [-3.65, 2.65, 18.46], [-2.78, 5.32, 18.5], [-6.42, 2.84, 18.14], [-7.35, 1.6, 20.4], [-3.64, 6.61, 20.85], [-2.81, 1.41, 20.83], [-6.47, 6.94, 20.75], [-7.9, 5.39, 22.64], [-3.51, 3.04, 23.12], [-2.5, 5.69, 23.24], [-6.07, 3.4, 21.94], [-0.32, 0.87, 7.57], [-18.91, 7.03, 7.57], [-17.73, 1.47, 6.85], [-21.45, 6.43, 6.85], [-22.25, 5.28, 9.23], [-18.54, 2.61, 9.23], [-17.64, 5.27, 9.3], [-21.36, 2.62, 9.3], [-22.29, 1.31, 11.58], [-18.57, 6.57, 11.58], [-17.64, 1.31, 11.58], [-21.36, 6.57, 11.58], [-22.29, 5.26, 13.86], [-18.57, 2.63, 13.86], [-17.64, 5.26, 13.86], [-21.36, 2.63, 13.86], [-22.29, 1.31, 16.13], [-18.57, 6.57, 16.13], [-17.64, 1.31, 16.13], [-21.36, 6.57, 16.13], [-22.3, 5.2, 18.36], [-18.53, 2.47, 18.51], [-17.57, 5.05, 18.14], [-21.35, 2.57, 18.48], [-0.05, 1.23, 20.74], [-18.5, 6.29, 20.4], [-17.63, 0.95, 20.75], [-21.26, 6.53, 20.59], [-0.1, 4.86, 22.39], [-19.05, 2.5, 22.63], [-17.22, 4.49, 21.94], [-21.74, 2.37, 23.19], [-7.2, 2.16, 43.52], [-7.39, 5.52, 43.56], [-5.79, 0.31, 43.3], [-6.16, 3.99, 43.22], [-15.76, 5.4, 42.97], [-15.73, 2.36, 42.99], [-8.72, 5.92, 41.59], [-8.77, 1.95, 41.5], [-14.57, 5.84, 41.41], [-14.52, 2.08, 41.37], [-7.16, 0.03, 41.53], [-9.94, 3.95, 41.39], [-13.69, 3.96, 41.37], [-15.15, 0.02, 41.63], [-6.88, 3.94, 41.41], [-10.29, 0.0, 41.53], [-15.8, 5.61, 39.89], [-12.91, 6.32, 40.18], [-12.9, 1.58, 40.16], [-15.78, 2.31, 39.88], [-11.59, 4.0, 39.85], [-6.1, 7.87, 39.54], [-6.08, 3.95, 39.53], [-11.44, 7.88, 39.81], [-7.33, 2.32, 39.29], [-10.13, 1.58, 39.3], [-10.16, 6.3, 39.28], [-7.34, 5.58, 39.29], [-14.34, 1.98, 37.78], [-14.34, 5.92, 37.78], [-8.76, 1.98, 37.78], [-8.76, 5.92, 37.78], [-12.97, 3.95, 37.78], [-15.7, 0.01, 37.78], [-7.88, 0.01, 37.78], [-9.64, 3.95, 37.78], [-12.46, 7.88, 37.78], [-5.07, 3.96, 37.78], [-10.15, 1.61, 36.23], [-7.36, 2.34, 36.24], [-7.36, 5.57, 36.23], [-10.16, 6.28, 36.23], [-5.97, 0.01, 35.91], [-11.55, 3.95, 35.91], [-11.55, 0.01, 35.91], [-5.97, 3.95, 35.91], [-12.94, 6.28, 35.59], [-15.73, 5.56, 35.59], [-15.74, 2.34, 35.58], [-12.93, 1.62, 35.59], [-8.76, 5.92, 34.04], [-8.76, 1.98, 34.04], [-14.34, 5.92, 34.04], [-14.34, 1.98, 34.04], [-7.4, 0.0, 34.04], [-10.12, 3.95, 34.04], [-13.45, 3.95, 34.04], [-15.22, 0.0, 34.05], [-6.88, 3.93, 34.04], [-10.65, 0.01, 34.04], [-15.73, 5.56, 32.5], [-12.94, 6.29, 32.5], [-12.93, 1.62, 32.5], [-15.74, 2.34, 32.5], [-11.55, 3.95, 32.18], [-5.97, 0.01, 32.17], [-5.97, 3.95, 32.18], [-11.55, 0.01, 32.18], [-7.36, 2.34, 31.85], [-10.16, 1.61, 31.86], [-10.16, 6.28, 31.85], [-7.36, 5.56, 31.85], [-14.34, 1.98, 30.31], [-14.34, 5.92, 30.31], [-8.76, 1.98, 30.31], [-8.76, 5.92, 30.31], [-12.97, 3.95, 30.31], [-15.7, 0.01, 30.31], [-7.88, 0.01, 30.31], [-9.64, 3.95, 30.31], [-12.46, 7.88, 30.31], [-5.07, 3.96, 30.31], [-10.17, 1.6, 28.81], [-7.33, 2.31, 28.79], [-7.33, 5.56, 28.83], [-10.16, 6.26, 28.77], [-6.07, 7.82, 28.51], [-11.57, 3.85, 28.27], [-11.45, 7.88, 28.3], [-6.07, 3.96, 28.52], [-12.93, 6.35, 27.89], [-15.8, 5.57, 28.09], [-15.76, 2.27, 28.23], [-12.9, 1.58, 27.96], [-8.86, 5.88, 26.54], [-8.72, 1.89, 26.64], [-14.47, 5.84, 26.68], [-14.51, 2.05, 26.69], [-7.24, 7.68, 26.58], [-9.98, 3.85, 26.69], [-13.67, 3.94, 26.76], [-15.23, 7.89, 26.43], [-7.0, 3.97, 26.67], [-10.3, 7.89, 26.6], [-15.41, 5.41, 24.84], [-15.95, 2.58, 25.39], [-5.87, 7.79, 24.78], [-6.13, 3.85, 24.9], [-7.05, 1.95, 24.9], [-7.27, 5.58, 24.43], [-18.36, 2.16, 43.52], [-18.54, 5.52, 43.56], [-16.94, 0.31, 43.3], [-17.32, 3.99, 43.22], [-4.61, 5.4, 42.97], [-4.58, 2.36, 42.99], [-19.87, 5.92, 41.59], [-19.93, 1.95, 41.5], [-3.42, 5.84, 41.41], [-3.36, 2.08, 41.37], [-18.32, 0.03, 41.53], [-21.1, 3.95, 41.39], [-2.54, 3.96, 41.37], [-4.0, 0.02, 41.63], [-18.04, 3.94, 41.41], [-21.44, 0.0, 41.53], [-4.64, 5.61, 39.89], [-1.75, 6.32, 40.18], [-1.75, 1.58, 40.16], [-4.63, 2.31, 39.88], [-0.43, 4.0, 39.85], [-17.25, 7.87, 39.54], [-17.23, 3.95, 39.53], [-0.29, 7.88, 39.81], [-18.49, 2.32, 39.29], [-21.28, 1.58, 39.3], [-21.32, 6.3, 39.28], [-18.49, 5.58, 39.29], [-3.18, 1.98, 37.78], [-3.18, 5.92, 37.78], [-19.91, 1.98, 37.78], [-19.91, 5.92, 37.78], [-1.82, 3.95, 37.78], [-4.55, 0.01, 37.78], [-19.03, 0.01, 37.78], [-20.8, 3.95, 37.78], [-1.3, 7.88, 37.78], [-16.22, 3.96, 37.78], [-21.31, 1.61, 36.23], [-18.52, 2.34, 36.24], [-18.51, 5.57, 36.23], [-21.32, 6.28, 36.23], [-17.13, 0.01, 35.91], [-0.4, 3.95, 35.91], [-0.4, 0.01, 35.91], [-17.13, 3.95, 35.91], [-1.78, 6.28, 35.59], [-4.58, 5.56, 35.59], [-4.59, 2.34, 35.58], [-1.78, 1.62, 35.59], [-19.92, 5.92, 34.04], [-19.91, 1.98, 34.04], [-3.18, 5.92, 34.04], [-3.18, 1.98, 34.04], [-18.55, 0.0, 34.04], [-21.28, 3.95, 34.04], [-2.3, 3.95, 34.04], [-4.07, 0.0, 34.05], [-18.03, 3.93, 34.04], [-21.8, 0.01, 34.04], [-4.58, 5.56, 32.5], [-1.79, 6.29, 32.5], [-1.78, 1.62, 32.5], [-4.59, 2.34, 32.5], [-0.39, 3.95, 32.18], [-17.13, 0.01, 32.17], [-17.13, 3.95, 32.18], [-0.39, 0.01, 32.18], [-18.52, 2.34, 31.85], [-21.31, 1.61, 31.86], [-21.32, 6.28, 31.85], [-18.51, 5.56, 31.85], [-3.18, 1.98, 30.31], [-3.18, 5.92, 30.31], [-19.91, 1.98, 30.31], [-19.91, 5.92, 30.31], [-1.82, 3.95, 30.31], [-4.55, 0.01, 30.31], [-19.03, 0.01, 30.31], [-20.8, 3.95, 30.31], [-1.3, 7.88, 30.31], [-16.22, 3.96, 30.31], [-21.32, 1.64, 28.77], [-18.48, 2.34, 28.82], [-18.48, 5.59, 28.79], [-21.32, 6.3, 28.81], [-17.23, 0.08, 28.51], [-0.42, 4.05, 28.27], [-0.29, 0.01, 28.3], [-17.23, 3.94, 28.52], [-1.74, 6.32, 27.95], [-4.61, 5.63, 28.23], [-4.65, 2.33, 28.1], [-1.78, 1.54, 27.9], [-19.87, 6.01, 26.64], [-20.02, 2.01, 26.55], [-3.36, 5.85, 26.69], [-3.32, 2.05, 26.68], [-18.4, 0.22, 26.58], [-21.13, 4.05, 26.69], [-2.52, 3.96, 26.76], [-4.08, 0.01, 26.43], [-18.16, 3.93, 26.67], [-21.45, 0.01, 26.6], [-4.8, 5.33, 25.39], [-4.26, 2.49, 24.84], [-17.02, 0.09, 24.78], [-17.29, 4.04, 24.9], [-18.43, 2.31, 24.43], [-18.21, 5.95, 24.89]], "largest_force_eV_per_A": 0.051}, "notes_on_the_results": {"warnings": ["In the slab of La₂Zr₂O₇, the elements' potentials have shifted from the bulk's by amounts that differ by 0.45 eV, and their mean places its edges.", "La₂Zr₂O₇'s bare levels, and so the dipole, are those of its partly filled plane, and may be far from a real surface's. So may the line-up, where the crystals hardly bond.", "The joined cell has rearranged, moving an atom of Te in MgTe by 1.4 Å, and another search could end elsewhere."]}, "run_times": ["structure search with the learned potential PET-MAD and D3 (316 atoms): 888 s on 16 vCPUs (AMD EPYC).", "r²SCAN+rVV10 potentials and edges of a bulk crystal in our DFT code, 2 runs (4 to 22 atoms): 9 to 13 s each on 16 vCPUs (AMD EPYC).", "HSE06 band edges of a bulk crystal in our DFT code (4 atoms): 11 s on 16 vCPUs (AMD EPYC).", "HSE06 band edges of a bulk crystal in our DFT code (22 atoms): 13 s on 60 vCPUs (AMD EPYC).", "r²SCAN+rVV10 relaxation of a slab in our DFT code (316 atoms): 684 s on 60 vCPUs (AMD EPYC).", "r²SCAN+rVV10 single point of a slab in our DFT code (316 atoms): 651 s on 60 vCPUs (AMD EPYC).", "r²SCAN+rVV10 relaxation of a slab in our DFT code, 2 runs (96 to 220 atoms): 117 to 263 s each on 16 vCPUs (Intel Xeon).", "r²SCAN+rVV10 single point of a slab in our DFT code, 2 runs (96 to 220 atoms): 110 to 237 s each on 16 vCPUs (AMD EPYC, Intel Xeon).", "r²SCAN+rVV10 relaxation of a slab in our DFT code, with no result as it stopped with an error, 2 runs: 412 to 447 s each on 16 vCPUs (Intel Xeon)."]}